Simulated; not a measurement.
{"formula": "Ni5Si3", "space_group": "C2/c", "property": "orbital make-up of the electronic states", "method": {"name": "r²SCAN, with Löwdin's projections of the states", "program": "our DFT code", "known_error": "In our tests on 61 crystals, our DFT code and VASP agreed within 0.05 eV on a centre and 1 point on a share nine times in ten, but another choice of orbitals often changes a share by 10 to 60% of itself, and typically moves a centre by 0.1 eV, or by 0.3 for an early metal's d and 0.7 for a metal's p."}, "notes": ["Our DFT code projects the states on free atoms' orbitals, made orthogonal by Löwdin's method, and our own script averages over energy, so counts and shares are approximate.", "A shell's centre is the mean energy of the middle 80% of its filled states, over all its element's atoms, and its marks are the means around their 10% and 90% points. Its count includes its share of the bonds, so a formally empty shell has one too.", "Energies are from the Fermi level, and states are counted down to −12 eV, or −17 for Si 3p. A shell may have gaps between its marks, so its centre is a mean and needn't be a level. Weight in a distant band can pull a mark far out, and the centre too.", "Densities of states are of both spins, and are converged to about 5%, except beside narrow peaks and in dips. Those at the Fermi level are averaged over about 0.1 eV, so beside a steep edge they take in its tail.", "The rest of the states lies in shells that aren't named, such as most elements' outer s, or in no orbital, as between the atoms. Most metals' empty p shells aren't projected on, so their neighbours' counts and shares take in part of that weight."], "caution": "The crystal's structure or ground state is in some doubt; see the notes after the results.", "structure": {"cell": {"a": 10.45, "b": 6.497, "c": 6.119, "beta": 120.62}, "sites": [["Ni", "4c", 0.25, 0.25, 0], ["Ni", "8f", 0.069, 0.2493, 0.1374], ["Ni", "8f", 0.1806, 0.4088, 0.5816], ["Si", "4e", 0, 0.5968, 0.25], ["Si", "8f", 0.1464, 0.0631, 0.5546]], "relaxed_in": "r²SCAN", "starting_structure": "a guess, made by putting other elements into another crystal's structure, and relaxing or resizing it with learned potentials"}, "values": {"filled_shells": {"Ni 3d": {"electrons_per_atom": 8.9, "centre_eV": -2.56, "lower_mark_eV": -4.7, "upper_mark_eV": -1.1}, "Si 3p": {"electrons_per_atom": 3.0, "centre_eV": -4.78, "lower_mark_eV": -8.2, "upper_mark_eV": -1.6}}, "states_at_the_fermi_level_per_eV_per_atom": 0.49, "mean_states_per_eV_per_atom_in_ranges_from_the_fermi_level": {"−1.5 to 0 eV": 0.9, "−0.3 to 0 eV": 0.52, "0 to 0.3 eV": 0.43, "0 to 1.5 eV": 0.31}, "shares_at_the_fermi_level_percent": {"Ni 3d": 70, "Si 3p": 22, "the rest": 8}, "states_at_the_fermi_level_per_eV_per_atom_of_its_element": {"Ni 3d": 0.54, "Si 3p": 0.29}}, "ground_state": {"method": "r²SCAN", "program": "our DFT code", "energy_above_hull_meV_per_atom": 27, "magnetic_order": "none"}, "notes_on_the_results": {"notes": ["Within 1.5 eV of the Fermi level the density of states, per eV and atom and averaged over about 0.1 eV, is highest (2.17) at −1.40 eV. Within 1.5 eV of the Fermi level it is lowest (0.22) at +1.35 eV.", "The remaining notes are on the crystal's structure and ground state.", "Learned potentials relaxed some other structures of this formula and put them higher, and DFT didn't calculate them, so one may still be lower."]}, "run_times": {"this_property": ["Our DFT code, r²SCAN single point with density of states (16 atoms, 7×7×7 k-mesh, 13×13×13 k-mesh for the density of states): 70 s on 16 vCPUs (AMD EPYC)."]}}